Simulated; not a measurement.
{"material": "F-43m InP(110) on P4/nmm LaOF(100)", "family": "junctions of semiconductors and insulators", "design": {"substrate": "LaOF", "film": "InP", "fit": 1}, "method": "One abrupt interface between two stoichiometric slabs in vacuum, at 0 K, with the film strained to the substrate. Indices are on the axes of each space group's standard setting. Each crystal was relaxed beforehand in r²SCAN+rVV10 in VASP. The learned potential PET-MAD ranked its faces and endings, and with D3 chose the arrangement, and but for magnetic metals and some other magnets set the film's thinning and inner displacements and each slab's far face, which DFT holds as they are. r²SCAN+rVV10 in our DFT code (PAW, 480 eV, dipole correction) relaxed up to 6 Å on each side of the interface, and the same atoms of each slab alone, for up to three pairs of endings. The values are those of the pair with the highest work of separation less the cost of its two cuts, which is the potential's less what the bare slabs gain in DFT. Band edges are those of the unstrained bulk crystals in HSE06, plus any spin–orbit shift from r²SCAN in VASP, lined up by the atoms' potentials in each slab's middle, and followed to the interface along any field there.", "check_against_measurements": {"summary": "The valence offsets were compared with published measurements on 103 pairs, whatever face was measured, and the conduction offsets on 40, many of them derived from measured gaps. They were 0.91 and 0.93 eV off (root mean square). Half of the valence offsets were within 0.38 eV, but 19 missed by over 1 eV, and the worst by 3.9 eV. Sorted afterwards, those with a face that is said to be made neutral by a partly filled plane, or with a warning of a field, did no better than predicting no change, and those with a gap of over 6 eV were about 1.2 eV off. The work and the dipole are unchecked. About a fifth of the library was added after this comparison: most of its magnets, ordered alloys and semimetals, every crystal of over 24 atoms, and those with Pr, Nd or a noble gas.", "properties": {"valence offset": {"bar": "missed, with a mean error in a change of 0.92 eV, against a bar of 0.35 and 1.76 for predicting no change", "least_change_taken_as_resolved": "0.95 eV"}, "conduction offset": {"bar": "missed, with a mean error in a change of 0.70 eV, against a bar of 0.35 and 1.42 for predicting no change", "least_change_taken_as_resolved": "0.95 eV"}}}, "known_limit": "Our DFT code often warns that a k-mesh, which is shifted off Γ, lacks the crystal's symmetry. For 107 bulk crystals with that warning, the HSE06 gaps were within 0.1 eV of VASP's. Its effect on the slabs is untested.", "warnings": ["Nothing tests how far the two crystals would react in time, or whether this interface could be grown. Other faces, endings or oxygen contents can give very different values."], "substrate": {"formula": "LaOF", "space_group": "P4/nmm", "lattice_lengths_A": [4.059, 4.059, 5.797], "face": "(100)", "cells_in_the_ending": 1, "outer_planes_before_relaxing": "LaOF, LaOF at 2.0 Å", "on_the_relaxed_bare_face": "each element's outermost atom lies at a depth of 0.0 Å for O, 0.1 Å for F and 0.1 Å for La", "hse06_gap_eV": 6.39, "r2scan_rvv10_gap_without_spin_orbit_coupling_eV": 5.02, "spin_orbit_coupling_included": true, "bare_ionisation_energy_eV": 5.82, "bare_electron_affinity_eV": -0.57}, "film": {"formula": "InP", "space_group": "F-43m", "lattice_lengths_A": [5.886, 5.886, 5.886], "face": "(110)", "cells_in_the_ending": 1, "outer_planes_before_relaxing": "InP, InP at 2.1 Å", "on_the_relaxed_bare_face": "each element's outermost atom lies at a depth of 0.0 Å for P and 0.7 Å for In", "note": "The lattice lengths are the unstrained crystal's, and the bare levels the strained film's.", "hse06_gap_eV": 1.38, "r2scan_rvv10_gap_without_spin_orbit_coupling_eV": 1.06, "spin_orbit_coupling_included": true, "bare_ionisation_energy_eV": 5.56, "bare_electron_affinity_eV": 4.18}, "fit": "1 cell of InP(110) on 1 of LaOF(100), with [1-10] along [010], in 23.5 Å² and 49 atoms; the film is strained by −1.5% and −2.5% in the plane and +1.5% along its normal", "values": {"valence_offset_eV": 2.83, "conduction_offset_eV": -2.18, "work_of_separation_J_per_m2": 1.22, "shortest_distance_across_A": 2.18, "interface_dipole_eV": 2.57, "alignment": "straddling (type I), with the lower conduction edge in InP and the higher valence edge in InP"}, "standard_errors": {}, "definitions": {"valence_offset_eV": "The film's valence edge less the substrate's.", "conduction_offset_eV": "The film's conduction edge less the substrate's.", "work_of_separation_J_per_m2": "The energy to part the interface into two relaxed slabs, with the film still strained.", "shortest_distance_across_A": "The shortest distance between an atom of the substrate and one of the film.", "interface_dipole_eV": "How far joining raises the film's levels against the substrate's, from where a common vacuum level puts them."}, "search": ["the learned potential PET-MAD, with D3's dispersion, relaxed 32 placings, and has a work of separation of 1.20 J/m² for this one", "LaOF ends, before relaxing and in one cell of its face, in LaOF, LaOF at 2.0 Å", "InP ends, before relaxing and in one cell of its face, in InP, InP at 2.1 Å"], "other_endings": [], "bonding": "shortest distance across 2.18 Å (In–O, the film's atom first); contacts within 1.17 times their covalent radii and 0.7 Å of both atoms' shortest: In–O 4.3 per nm² at 2.18 Å, P–La 4.3 per nm² at 3.03 Å", "structure": {"cell_A": [[4.059, 0.0, 0.0], [0.0, 5.797, 0.0], [0.0, 0.0, 53.76]], "symbols": "La O F La O F La O F La O F La O F La O F La O F La O F La O F In P In P In P In P In P In P In P In P In P In P In P", "substrate_atoms": 27, "positions_from_the_learned_potential_A": [[2.03, 1.3, 7.12], [0.0, 0.12, 7.03], [0.01, 2.89, 7.1], [4.06, 4.57, 8.96], [2.03, 0.05, 9.03], [2.03, 2.91, 9.05], [2.03, 1.25, 11.12], [4.06, 5.79, 11.08], [0.0, 2.9, 11.08], [0.0, 4.54, 13.12], [2.03, 0.0, 13.12], [2.03, 2.9, 13.12], [2.03, 1.25, 15.15], [0.0, 0.0, 15.15], [0.0, 2.9, 15.15], [0.0, 4.54, 17.18], [2.03, 0.0, 17.18], [2.03, 2.9, 17.18], [2.03, 1.25, 19.19], [4.06, 5.79, 19.23], [0.0, 2.9, 19.21], [4.06, 4.54, 21.27], [2.03, 0.02, 21.29], [2.03, 2.92, 21.16], [2.03, 1.31, 23.21], [0.0, 0.01, 23.5], [0.0, 2.65, 22.81], [0.0, 4.65, 46.05], [2.03, 3.39, 46.73], [2.04, 2.16, 44.46], [0.01, 0.67, 44.35], [0.0, 5.05, 42.23], [2.03, 3.55, 42.29], [2.03, 2.17, 40.16], [4.06, 0.68, 40.16], [4.06, 5.07, 38.04], [2.03, 3.58, 38.04], [2.03, 2.17, 35.93], [4.06, 0.68, 35.93], [4.06, 5.07, 33.82], [2.03, 3.58, 33.82], [2.03, 2.17, 31.71], [4.06, 0.68, 31.71], [0.0, 5.09, 29.58], [2.03, 3.59, 29.62], [2.03, 2.19, 27.52], [0.0, 0.69, 27.46], [0.0, 4.88, 25.47], [2.03, 3.48, 25.37]], "relaxed_positions_A": [[2.03, 1.3, 7.12], [0.0, 0.12, 7.03], [0.01, 2.89, 7.1], [4.06, 4.57, 8.96], [2.03, 0.05, 9.03], [2.03, 2.91, 9.05], [2.03, 1.25, 11.12], [4.06, 5.79, 11.08], [0.0, 2.9, 11.08], [0.0, 4.54, 13.12], [2.03, 0.0, 13.12], [2.03, 2.9, 13.12], [2.03, 1.25, 15.15], [0.0, 0.0, 15.15], [0.0, 2.9, 15.15], [0.0, 4.54, 17.18], [2.03, 0.0, 17.18], [2.03, 2.9, 17.18], [2.03, 1.26, 19.2], [4.06, 5.79, 19.23], [-0.0, 2.91, 19.2], [4.06, 4.53, 21.28], [2.03, 0.02, 21.28], [2.03, 2.94, 21.13], [2.03, 1.31, 23.2], [0.0, 0.01, 23.5], [0.0, 2.63, 22.77], [0.0, 4.66, 46.05], [2.03, 3.39, 46.73], [2.04, 2.17, 44.46], [0.01, 0.68, 44.34], [0.0, 5.06, 42.23], [2.03, 3.56, 42.29], [2.03, 2.18, 40.15], [4.06, 0.69, 40.15], [4.06, 5.08, 38.04], [2.03, 3.59, 38.04], [2.03, 2.18, 35.93], [4.06, 0.69, 35.93], [4.06, 5.08, 33.82], [2.03, 3.59, 33.82], [2.03, 2.18, 31.71], [4.06, 0.69, 31.71], [0.0, 5.1, 29.58], [2.03, 3.6, 29.61], [2.03, 2.2, 27.51], [0.0, 0.7, 27.44], [0.0, 4.87, 25.46], [2.03, 3.47, 25.33]], "largest_force_eV_per_A": 0.008}, "run_times": ["structure search with the learned potential PET-MAD and D3 (49 atoms): 145 s on 16 vCPUs (Intel Xeon).", "r²SCAN+rVV10 potentials and edges of a bulk crystal in our DFT code, 2 runs (2 to 6 atoms): 4 to 13 s each on 16 vCPUs (AMD EPYC, Intel Xeon).", "HSE06 band edges of a bulk crystal in our DFT code, 2 runs (2 to 6 atoms): 8 to 19 s each on 16 vCPUs (AMD EPYC, Intel Xeon).", "r²SCAN+rVV10 relaxation of a slab in our DFT code, 3 runs (22 to 49 atoms): 26 to 138 s each on 16 vCPUs (AMD EPYC).", "r²SCAN+rVV10 single point of a slab in our DFT code, 3 runs (22 to 49 atoms): 15 to 37 s each on 16 vCPUs (AMD EPYC)."]}